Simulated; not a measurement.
{"property": "the segregation of a surface solute to a step, and its effect on the step's energy", "crystal": "fcc Ni", "terrace": "(111)", "step": "the B step (close-packed, with a triangular microfacet)", "guest": "Au", "series": ["Solutes at the B step (close-packed, with a triangular microfacet) on Ni(111), by the guest", "Au as a solute at steps, by the surface and its step"], "method": "Plane-wave PAW DFT in VASP 6.6.1, in r²SCAN+rVV10, PBEsol and RPBE, with the datasets Ni and Au (made for PBE), a cutoff of 400 eV and 0.3 eV of first-order Methfessel–Paxton smearing, from which the energies are extrapolated to none. In rVV10, b is 11.95. PBEsol relaxed the atoms, keeping their symmetry, until no force passed 0.015 eV/Å, with rough real-space projectors and 12 k-points in the whole zone. Each method's energy is a single point on that structure, stretched to the method's own bulk lattice, on 20 k-points in PBEsol and as dense a mesh in the others. The host began ferromagnetic, with collinear spins. The guest began with no moment. The guest's moment is that within its PAW sphere, and is positive along the magnetisation. There is no spin–orbit, zero-point or thermal term. No reconstruction was tried, though some real faces and edges have one. The slab is a (332) vicinal face of 81 atoms, about 5 layers thick with its lowest 39 atoms held, whose terraces are 11.3 Å wide. It has one guest in each 7.3 Å along the steps. All sites share that cell and k-mesh, and the single points have a dipole correction.", "definitions": "The guest took the place of one Ni atom in the top layer: in the terrace's middle, in the step's edge, or in its foot, which is the lower terrace's first bare row. It was also added against the step, where the next row would begin, and in each sort of hollow in the terrace's middle. Those slabs have one more Ni atom, which is counted at the bulk metal's energy, as if it came from a kink. Deeper sites, kinks and pairs of guests weren't tried, and any of them may lie lower. The binding is the lowest energy in the terrace's middle less the lowest at the step, so a positive one means that the guest gathers at steps. The ratio of occupancies is the Boltzmann factor of that alone, for dilute guests in equilibrium. The change in the step's energy is for moving one guest from the terraces to each 7.3 Å of step. Distances are PBEsol's, with the edge and the terrace's plane taken at the unrelaxed sites, and neighbours' coordinates are along the step, across it towards the lower terrace, and up from the terrace.", "known_errors": "This method missed our check against 30 observations of whether a guest gathers at steps, which asked it to beat always guessing steps. The sign of r²SCAN+rVV10's binding was right in 27 of the 29 that it was run on, and PBEsol's and RPBE's in 28 of 30, exactly as many as by that guess. Every wrong sign was that of a binding within about 0.06 eV of zero, and r²SCAN+rVV10's for Fe in Pt compared unlike magnetic states. The test is weak: only two of the observed guests stay on terraces, several were seen as rows and not as single atoms, and it doesn't test the binding's size. Those counts are for our usual k-mesh. On a denser one, r²SCAN+rVV10's binding of S on Cu(100) goes from just under zero to 0.02 eV, which makes that sign wrong too. The cell's size is the largest numerical error that we found. In PBEsol tests of guests on Cu, Mo and Ru, terraces about 1.5 times as wide moved the binding by 0.01 to 0.12 eV, which is 5 to 40% of those over 0.1 eV. From five to seven layers, that of Cu in Mo ranged from 0.30 to 0.35 eV. From five to eight, that of In in Cu fell from 0.13 to 0.09 eV, though on a denser k-mesh only from 0.11 to 0.10. Denser meshes moved four guests' bindings by at most 0.02 eV (17%), but that of S on a thinner slab of Cu(100) from 0.03 to 0.06 eV. For 40 guests on Cu and Ag that we chose for their sensitivity to the mesh, one 1.4 times as dense each way as our usual one moved the bindings by a median of 0.03 eV and by at most 0.05 eV, and those over 0.1 eV by 4 to 30%. On Al, a mesh 1.7 times as dense each way as our usual one moved them by up to 0.05 eV, which took that of Ag from 0.25 to 0.20 eV (20%). Relaxing in each method moved those of In and O on Cu, which have no spin, by under 0.01 eV (5%). In r²SCAN+rVV10 it lowered that of Mo in Cu, whose moment differs between methods, by 0.03 eV (19%). Randomly moved starts found no lower site in four cases.", "binding_to_the_step_eV": {"r²SCAN+rVV10": 0.25, "PBEsol": 0.21, "RPBE": 0.24}, "agreement": "The methods agree on its sign, and their range is 18% of their mean.", "energies_relative_to_that_in_the_terrace_eV": {"in the edge": {"r²SCAN+rVV10": -0.25, "PBEsol": -0.21, "RPBE": -0.24}, "in the foot": {"r²SCAN+rVV10": 0.6, "PBEsol": 0.59, "RPBE": 0.56}, "added against the step": {"r²SCAN+rVV10": -0.01, "PBEsol": 0.07, "RPBE": -0.08}, "added on the terrace": {"r²SCAN+rVV10": 0.56, "PBEsol": 0.77, "RPBE": 0.36}}, "lowest_at_the_step": {"r²SCAN+rVV10": "in the edge", "PBEsol": "in the edge", "RPBE": "in the edge"}, "check_of_the_k_mesh": "On the relaxations' mesh, which is about 1.5 times as coarse each way, PBEsol's binding changes by +6 meV (3%), and its energies relative to the terrace by up to 14 meV. The values' own mesh usually errs by much less.", "log10_of_the_ratio_of_the_best_step_site's_occupancy_to_the_best_terrace_site's": {"25 °C": {"r²SCAN+rVV10": 4.2, "PBEsol": 3.5, "RPBE": 4.1}, "200 °C": {"r²SCAN+rVV10": 2.7, "PBEsol": 2.2, "RPBE": 2.6}, "400 °C": {"r²SCAN+rVV10": 1.9, "PBEsol": 1.6, "RPBE": 1.8}}, "change_in_the_step's_energy_at_this_coverage_meV_per_ang": {"r²SCAN+rVV10": -34, "PBEsol": -29, "RPBE": -32}, "clean_step_energy_from_thicker_slabs_meV_per_ang": {"r²SCAN+rVV10": 170, "PBEsol": 170, "RPBE": 131}, "sites": [{"site": 1, "place": "in the terrace", "nearest_atoms": "6 Ni of the terrace at 2.52 to 2.53 Å and 3 Ni beneath the surface at 2.70 to 2.71 Å", "above_the_terrace's_plane_ang": 0.32, "energy_relative_to_that_in_the_terrace_eV": {"r²SCAN+rVV10": 0.0, "PBEsol": 0.0, "RPBE": 0.0}, "moment_muB": {"r²SCAN+rVV10": 0.0, "PBEsol": 0.0, "RPBE": 0.0}, "neighbours_from_the_guest_ang": ["Ni 2.50 -0.01 -0.34", "Ni -2.50 -0.01 -0.34", "Ni 1.26 -2.17 -0.30", "Ni -1.26 -2.17 -0.30", "Ni 1.25 2.17 -0.34", "Ni -1.25 2.17 -0.34", "Ni 0.00 -1.43 -2.30", "Ni 1.22 0.70 -2.31", "Ni -1.22 0.70 -2.31"]}, {"site": 2, "place": "in the edge", "nearest_atoms": "2 Ni of the edge at 2.52 Å, 2 Ni of the foot at 2.58 Å, 2 Ni of the terrace at 2.59 Å and 1 Ni beneath the surface at 2.64 Å", "beyond_the_edge_ang": 0.09, "above_the_edge_ang": 0.17, "energy_relative_to_that_in_the_terrace_eV": {"r²SCAN+rVV10": -0.25, "PBEsol": -0.21, "RPBE": -0.24}, "moment_muB": {"r²SCAN+rVV10": 0.0, "PBEsol": 0.0, "RPBE": 0.0}, "neighbours_from_the_guest_ang": ["Ni 2.50 -0.18 -0.26", "Ni -2.50 -0.18 -0.26", "Ni -1.24 0.66 -2.16", "Ni 1.24 0.66 -2.16", "Ni -1.24 -2.27 -0.20", "Ni 1.24 -2.27 -0.20", "Ni 0.00 -1.50 -2.18"]}, {"site": 3, "place": "in the foot", "nearest_atoms": "2 Ni of the edge at 2.48 Å, 2 Ni of the terrace at 2.48 Å, 2 Ni of the foot at 2.50 Å and 5 Ni beneath the surface at 2.60 to 2.70 Å", "beyond_the_edge_ang": 0.84, "above_the_edge_ang": -1.79, "energy_relative_to_that_in_the_terrace_eV": {"r²SCAN+rVV10": 0.6, "PBEsol": 0.59, "RPBE": 0.56}, "moment_muB": {"r²SCAN+rVV10": 0.0, "PBEsol": 0.0, "RPBE": 0.0}, "neighbours_from_the_guest_ang": ["Ni 1.27 2.11 -0.22", "Ni -1.27 2.11 -0.22", "Ni 1.29 -1.03 1.85", "Ni -1.29 -1.03 1.85", "Ni 2.50 -0.08 -0.14", "Ni -2.50 -0.08 -0.14", "Ni 1.24 0.58 -2.21", "Ni -1.24 0.58 -2.21", "Ni 1.24 -2.28 -0.19", "Ni -1.24 -2.28 -0.19", "Ni 0.00 -1.56 -2.20"]}, {"site": 4, "place": "added against the step", "nearest_atoms": "2 Ni of the terrace at 2.55 Å, 2 Ni of the edge at 2.56 Å and 1 Ni of the foot at 2.57 Å", "beyond_the_edge_ang": 2.16, "above_the_edge_ang": 0.1, "energy_relative_to_that_in_the_terrace_eV": {"r²SCAN+rVV10": -0.01, "PBEsol": 0.07, "RPBE": -0.08}, "moment_muB": {"r²SCAN+rVV10": 0.0, "PBEsol": 0.0, "RPBE": 0.0}, "neighbours_from_the_guest_ang": ["Ni -1.24 0.70 -2.11", "Ni 1.24 0.70 -2.11", "Ni -1.23 -2.24 -0.16", "Ni 1.23 -2.24 -0.16", "Ni 0.00 -1.45 -2.12"]}, {"site": 5, "place": "added on the terrace, in an fcc hollow", "nearest_atoms": "3 Ni of the terrace at 2.49 Å", "above_the_terrace's_plane_ang": 2.0, "energy_relative_to_that_in_the_terrace_eV": {"r²SCAN+rVV10": 0.56, "PBEsol": 0.77, "RPBE": 0.36}, "moment_muB": {"r²SCAN+rVV10": 0.1, "PBEsol": 0.1, "RPBE": 0.1}, "neighbours_from_the_guest_ang": ["Ni 1.26 0.71 -2.02", "Ni -1.26 0.71 -2.02", "Ni 0.00 -1.45 -2.03"]}, {"site": 6, "place": "added on the terrace, in an hcp hollow", "nearest_atoms": "3 Ni of the terrace at 2.49 to 2.50 Å", "above_the_terrace's_plane_ang": 2.01, "energy_above_this_place's_lowest_in_the_relaxations_eV": {"PBEsol": 0.03}, "moment_muB": {"PBEsol": 0.1}}], "clean_slab_in_PBEsol": {"atom_of_the_terrace": {"neighbours_within_2.9_ang": 9, "filled_d_states'_centre_relative_to_the_Fermi_level_eV": -1.81}, "atom_of_the_foot": {"neighbours_within_2.9_ang": 11, "filled_d_states'_centre_relative_to_the_Fermi_level_eV": -2.02}, "atom_of_the_edge": {"neighbours_within_2.9_ang": 7, "filled_d_states'_centre_relative_to_the_Fermi_level_eV": -1.69}}, "bulk_lattices_ang": {"r²SCAN+rVV10": {"a": 3.47}, "PBEsol": {"a": 3.462}, "RPBE": {"a": 3.554}}, "bulk_moments_muB": {"r²SCAN+rVV10": 0.73, "PBEsol": 0.63, "RPBE": 0.66}, "run_times": ["r²SCAN+rVV10 fit of a bulk lattice, in VASP (1 atoms): 470 s on 16 vCPUs (AMD EPYC).", "PBEsol fit of a bulk lattice, in VASP (1 atoms): 123 s on 16 vCPUs (AMD EPYC).", "RPBE fit of a bulk lattice, in VASP (1 atoms): 62 s on 16 vCPUs (Intel Xeon).", "PBEsol relaxation of a slab, in VASP, which ended unfinished (27 atoms): 1,734 s on 16 vCPUs (Intel Xeon).", "PBEsol relaxation of a slab, in VASP (27 atoms): 372 s on 16 vCPUs (AMD EPYC).", "PBEsol relaxation of a slab, in VASP, 6 runs (81 to 82 atoms): 2,028 to 3,889 s each on 32 vCPUs (AMD EPYC).", "PBEsol single point of a slab, in VASP, 7 runs (81 to 82 atoms): 2,160 to 7,608 s each on 32 vCPUs (AMD EPYC, Intel Xeon).", "r²SCAN+rVV10 single point of a slab, in VASP, 5 runs (81 to 82 atoms): 4,162 to 8,084 s each on 32 vCPUs (AMD EPYC).", "RPBE single point of a slab, in VASP, 5 runs (81 to 82 atoms): 4,256 to 9,473 s each on 32 vCPUs (AMD EPYC)."]}